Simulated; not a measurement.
{"property": "how strain changes a point defect's energies", "host": "θ-Al2O3", "formula": "Al2O3", "defect": "Mg on a site of Al paired with Mg on a site of Al", "symbol": "Mg_Al–Mg_Al", "method": "Plane-wave PAW DFT, in a supercell of 190 sites with one k-point away from Γ, Gaussian smearing of 0.01 eV and no symmetry, at 0 K and without vibrations, dispersion or spin–orbit coupling. Each charge starts from its own lowest site, structure and spin, which a search of many sites, rebonded shapes and random moves had found in r²SCAN and HSE06, without strain and with an older build. HSE06 relaxed the atoms to 0.005 eV/Å without strain, and to 0.01 at each strain of the series. DD-r²SCAN, r²SCAN and HSEsol each moved the atoms again, without strain. Each method has its own lattice and elastic constants, and its cutoff's middle is 510 eV in HSE06, 570 eV in DD-r²SCAN, 570 eV in r²SCAN and 570 eV in HSEsol. DD-r²SCAN is a dielectric-dependent global hybrid on r²SCAN, whose 33.2% of exact exchange is the inverse of r²SCAN's optical permittivity. Each relaxed cell was searched for lower electronic states, with an open shell's net spin held. A strained one starts from the unstrained structure and magnetic order, so another form may come lower under strain. Dipoles come from the stress less the perfect supercell's, averaged over the defect's own symmetry. Charged formation energies have Kumagai and Oba's correction, with r²SCAN's static permittivity and its slope in the strain. Their dipoles take the band edge's own slope, in place of the program's estimated offset.", "known_error": "Against measurements, and as a share of their mean size, HSE06 missed the volumes of 12 dopants in Si, Ge, GaAs and diamond by 20% on average, the pressure shifts of 16 levels in Si, Ge, GaAs and InP by 19%, and the traceless dipoles of 6 defects in Si and diamond by 26%, with every clear sign right. Most of those levels' shifts are largely the band's own. No other host was checked, and so no oxide or nitride.", "definitions": "Strain and stress are positive in tension. The conventional cell's a lies along x and its b in the plane of x and y, and tensors are listed as xx, yy, zz, yz, xz and xy. The elastic dipole is minus the formation energy's slope in the strain, with the atoms' chemical potentials fixed. The relaxation volume is that energy's slope in the pressure, where 1 Å³ is 6.24 meV/GPa. It's the crystal's change of volume at a fixed number of sites. An atom's listed neighbours are only its nearest, and may leave out bonds that are over about a tenth longer. A charged defect's values depend on where its electrons go, and have the Fermi level tied to the valence band's top unless they name the conduction band. Where a strain splits either edge, dipoles and slopes take its mean, while the series takes the highest valence state and the lowest conduction one. Under biaxial strain the crystal is a film on the named plane with a free face, and under uniaxial stress a bar along the named direction with free sides, both by linear elasticity. The values hold only for the printed form and its copies under the host's symmetry. Any form on an unlike site or along an unlike bond wasn't strained, though it can lie close in energy and have slopes of the other sign.", "notes": ["At the charge -1: In the search this pair lay above its separated parts at every Fermi level, so it isn't bound, and would last only while they can't move.", "By the search it can also take the charge -2, at which it wasn't strained.", "All the methods share a supercell and k-point that needn't have the host's symmetry. Where an unpaired electron has nearly equal orbitals to choose from, that can pick one or turn the dipole.", "r²SCAN has no value for the charge 0, since its spin was shared out differently.", "r²SCAN has no value for the charge -1, since its spin was shared out differently."], "host_crystal": {"space_group": "C2/m", "a_b_c_Å": {"HSE06": [11.802, 2.908, 5.615], "DD-r²SCAN": [11.706, 2.886, 5.578], "r²SCAN": [11.809, 2.91, 5.621], "HSEsol": [11.719, 2.894, 5.59]}, "β_in_HSE06_degrees": 104.1, "volume_per_atom_Å3": {"HSE06": 9.35, "DD-r²SCAN": 9.14, "r²SCAN": 9.37, "HSEsol": 9.19}, "bulk_modulus_GPa": {"HSE06": 203, "DD-r²SCAN": 219, "r²SCAN": 203, "HSEsol": 208}, "elastic_constants_in_HSE06_GPa": {"C11": 295, "C12": 123, "C13": 148, "C15": -30, "C22": 427, "C23": 72, "C25": 16, "C33": 443, "C35": 16, "C44": 81, "C46": 23, "C55": 112, "C66": 132}, "band_gap_eV": {"HSE06": 6.6, "DD-r²SCAN": 8.9, "r²SCAN": 5.57, "HSEsol": 6.65}, "gap_under_pressure_meV_per_GPa": {"HSE06": 45.4, "DD-r²SCAN": 45.2, "r²SCAN": 44.9, "HSEsol": 44.7}, "dipole_to_add_per_unit_charge_for_the_conduction_band_in_HSE06_eV": [8.7, 9.1, 10.5, 0.0, -1.7, 0.0]}, "states": [{"charge": 1, "net_spin_μB": 3, "structure_in_HSE06": {"point_group_within_0.04_Å": "1", "in_words": "One Mg has 4 O at 1.85 to 1.93 Å, and lies on a site of Al, which in the perfect crystal has 4 neighbours at a mean 1.76 Å. One Mg has 6 O at 1.96 to 2.12 Å, and lies on a site of Al, which in the perfect crystal has 6 neighbours at a mean 1.92 Å. The largest moments, in μB, are 0.79 on O, 0.61 on O, 0.58 on O and 0.27 on O.", "nearest_atoms_Å": ["Mg 0.00 0.75 1.53", "Mg 0.00 -0.75 -1.53", "O -1.37 0.76 2.77", "O -0.29 0.91 -0.35", "O 1.04 2.34 1.88", "O 1.05 -0.84 1.83", "O 1.88 -0.68 -0.98", "O -0.37 -2.25 -0.25", "O -1.93 -0.68 -2.12", "O 0.12 -2.27 -2.87", "O 0.13 0.88 -2.87", "O 0.50 2.21 4.13"]}, "Bader_charges_and_volumes_in_HSE06": "Mg +1.74 e and 4.8 Å³; Mg +1.75 e and 4.3 Å³; the perfect host's Al +2.58 e and 3.3 Å³; the perfect host's O -1.72 e and 13.4 Å³", "elastic_dipole_eV": {"HSE06": [20.7, 19.7, 9.0, -0.9, 3.9, -0.3], "DD-r²SCAN": [20.8, 20.0, 11.8, -0.9, 3.5, -0.3], "r²SCAN": [13.7, 16.8, 11.9, -0.8, 2.3, -0.1], "HSEsol": [20.5, 19.5, 8.8, -0.9, 4.0, -0.3]}, "relaxation_volume_Å3": {"HSE06": 13.8, "DD-r²SCAN": 13.4, "r²SCAN": 11.2, "HSEsol": 13.4}, "relaxation_volume_with_the_Fermi_level_at_the_conduction_band_Å3": {"HSE06": 21.0, "DD-r²SCAN": 20.6, "r²SCAN": 18.4, "HSEsol": 20.6}, "slopes_of_the_formation_energy": {"meV_per_%_of_biaxial_strain": {"(0 0 1)": {"HSE06": -366, "DD-r²SCAN": -355, "r²SCAN": -250, "HSEsol": -362}}, "meV_per_%_of_strain_under_uniaxial_stress": {"[1 0 0]": {"HSE06": -143, "DD-r²SCAN": -135, "r²SCAN": -67, "HSEsol": -145}}}}, {"charge": 0, "net_spin_μB": 2, "structure_in_HSE06": {"point_group_within_0.04_Å": "-1", "in_words": "One Mg has 6 O at 1.96 to 2.13 Å, and lies on a site of Al, which in the perfect crystal has 6 neighbours at a mean 1.92 Å. A second has the same distances. The largest moments, in μB, are 0.74 on O and 0.74 on O.", "nearest_atoms_Å": ["Mg -0.86 -0.66 -0.94", "Mg 0.86 0.66 0.93", "O 2.77 0.74 1.38", "O -2.77 -0.74 -1.38", "O 1.05 -0.90 -0.40", "O -0.46 0.86 -2.18", "O 0.46 -0.86 2.17", "O -1.05 0.90 0.40", "O -0.56 -2.33 -2.22", "O -0.99 -2.33 0.39", "O 1.00 2.33 -0.39", "O 0.57 2.33 2.22"]}, "Bader_charges_and_volumes_in_HSE06": "Mg +1.75 e and 4.4 Å³; Mg +1.75 e and 4.4 Å³", "elastic_dipole_eV": {"HSE06": [13.6, 18.9, 14.8, -1.5, 2.7, -1.5], "DD-r²SCAN": [14.6, 20.1, 16.0, -1.5, 3.0, -1.3], "HSEsol": [13.0, 18.6, 14.3, -1.6, 2.7, -1.5]}, "relaxation_volume_Å3": {"HSE06": 12.3, "DD-r²SCAN": 12.3, "HSEsol": 11.6}, "slopes_of_the_formation_energy": {"meV_per_%_of_biaxial_strain": {"(0 0 1)": {"HSE06": -256, "DD-r²SCAN": -272, "HSEsol": -245}}, "meV_per_%_of_strain_under_uniaxial_stress": {"[1 0 0]": {"HSE06": -53, "DD-r²SCAN": -58, "HSEsol": -50}}}}, {"charge": -1, "net_spin_μB": 1, "structure_in_HSE06": {"point_group_within_0.04_Å": "1", "in_words": "One Mg has 6 O at 1.96 to 2.14 Å, and lies on a site of Al, which in the perfect crystal has 6 neighbours at a mean 1.92 Å. One Mg has 6 O at 1.98 to 2.17 Å, and lies on a site of Al, which in the perfect crystal has 6 neighbours at a mean 1.92 Å. The largest moments, in μB, are 0.73 on O.", "nearest_atoms_Å": ["Mg -0.84 -0.70 -0.98", "Mg 0.84 0.70 0.98", "O -2.75 -0.79 -1.44", "O 2.79 0.69 1.32", "O 1.07 -0.93 -0.43", "O -0.44 0.81 -2.24", "O -1.06 0.83 0.31", "O 0.46 -0.90 2.14", "O 0.50 2.29 2.16", "O -0.54 -2.37 -2.26", "O -0.98 -2.37 0.35", "O 1.01 2.28 -0.45"]}, "Bader_charges_and_volumes_in_HSE06": "Mg +1.75 e and 4.3 Å³; Mg +1.75 e and 4.4 Å³", "elastic_dipole_eV": {"HSE06": [13.3, 18.5, 13.4, -0.8, 1.1, -1.2], "DD-r²SCAN": [13.9, 19.4, 14.3, -0.8, 1.3, -1.0], "HSEsol": [12.8, 18.2, 13.0, -0.9, 0.9, -1.2]}, "relaxation_volume_Å3": {"HSE06": 11.8, "DD-r²SCAN": 11.5, "HSEsol": 11.2}, "relaxation_volume_with_the_Fermi_level_at_the_conduction_band_Å3": {"HSE06": 4.5, "DD-r²SCAN": 4.3, "HSEsol": 4.0}, "slopes_of_the_formation_energy": {"meV_per_%_of_biaxial_strain": {"(0 0 1)": {"HSE06": -253, "DD-r²SCAN": -263, "HSEsol": -243}}, "meV_per_%_of_strain_under_uniaxial_stress": {"[1 0 0]": {"HSE06": -50, "DD-r²SCAN": -52, "HSEsol": -47}}}}], "levels": [{"transition": "(+1/0)", "notes": ["These charges' lowest forms are different centres, on unlike sites, along unlike axes or with their parts exchanged. So this level and its shifts hold only if the defect can move from one to the other."], "above_the_valence_band_eV": {"HSE06": 0.52, "DD-r²SCAN": 1.45, "HSEsol": 0.51}, "growth_of_its_distance_from_the_valence_band_meV_per_GPa": {"HSE06": -9, "DD-r²SCAN": -7, "HSEsol": -11}, "growth_of_its_distance_from_the_conduction_band_meV_per_GPa": {"HSE06": 54, "DD-r²SCAN": 52, "HSEsol": 56}}, {"transition": "(0/-1)", "above_the_valence_band_eV": {"HSE06": 0.71, "DD-r²SCAN": 1.87, "HSEsol": 0.64}, "growth_of_its_distance_from_the_valence_band_meV_per_GPa": {"HSE06": -3, "DD-r²SCAN": -5, "HSEsol": -3}, "growth_of_its_distance_from_the_conduction_band_meV_per_GPa": {"HSE06": 49, "DD-r²SCAN": 50, "HSEsol": 48}}], "agreement_of_the_methods": "Each of the defect's volumes and slopes has 3 to 4 methods. Of the 15 that aren't close to zero, they agree on every sign, and their range is a median 11% of the largest size. They agree on the order of the charges' volumes.", "series_in_HSE06": {"hydrostatic_pressure": {"volume_change_%": [-1.5, 0.0, 1.5], "pressure_GPa": [3.14, 0.0, -2.96], "band_gap_eV": [6.74, 6.601, 6.464], "charge_+1": {"change_in_formation_energy_meV": [259, 0, -261], "the_same_at_the_conduction_band_meV": [399, 0, -397], "mean_distance_from_Mg_to_its_4_nearest_O_Å": [1.894, 1.903, 1.913], "mean_distance_from_Mg_to_its_6_nearest_O_Å": [2.019, 2.032, 2.045]}, "charge_0": {"change_in_formation_energy_meV": [233, 0, -236], "mean_distance_from_Mg_to_its_6_nearest_O_Å": [2.035, 2.048, 2.06]}, "charge_-1": {"change_in_formation_energy_meV": [225, 0, -227], "mean_distance_from_Mg_to_its_6_nearest_O_Å": [2.036, 2.049, 2.062]}, "(+1/0)_between_different_centres_above_the_valence_band_eV": [0.497, 0.523, 0.548], "(0/-1)_above_the_valence_band_eV": [0.698, 0.707, 0.716]}, "biaxial_strain_on_(0 0 1)": {"strain_%": [-2.0, -1.0, 0.0, 1.0, 2.0], "stress_GPa": [-8.42, -4.26, 0.0, 4.25, 8.42], "volume_change_per_unit_strain": 1.5, "band_gap_eV": [6.832, 6.719, 6.601, 6.475, 6.341], "rise_of_the_valence_top_beyond_its_mean_slope_meV": [-4, 0, 0, 0, -1], "charge_+1": {"change_in_formation_energy_meV": [654, 350, 0, -375, -771], "the_same_at_the_conduction_band_meV": [885, 469, 0, -501, -1030], "mean_distance_from_Mg_to_its_4_nearest_O_Å": [1.895, 1.896, 1.903, 1.912, 1.922], "mean_distance_from_Mg_to_its_6_nearest_O_Å": [2.002, 2.017, 2.032, 2.047, 2.063]}, "charge_0": {"change_in_formation_energy_meV": [495, 252, 0, -261, -532], "mean_distance_from_Mg_to_its_6_nearest_O_Å": [2.02, 2.034, 2.048, 2.062, 2.077]}, "charge_-1": {"change_in_formation_energy_meV": [492, 249, 0, -259, -528], "mean_distance_from_Mg_to_its_6_nearest_O_Å": [2.021, 2.035, 2.049, 2.064, 2.08]}, "(+1/0)_between_different_centres_above_the_valence_band_eV": [0.364, 0.424, 0.523, 0.638, 0.762], "(0/-1)_above_the_valence_band_eV": [0.704, 0.705, 0.707, 0.709, 0.71], "notes": ["At +2%, the two levels of the charge 0 are in reverse order, so these forms give it no stable range there, though another of its centres might."]}, "uniaxial_stress_along_[1 0 0]": {"strain_%": [-1.0, 0.0, 1.0], "stress_GPa": [-2.06, 0.0, 2.1], "volume_change_per_unit_strain": 0.44, "band_gap_eV": [6.627, 6.601, 6.574], "charge_+1": {"change_in_formation_energy_meV": [139, 0, -147], "the_same_at_the_conduction_band_meV": [166, 0, -173], "mean_distance_from_Mg_to_its_4_nearest_O_Å": [1.902, 1.903, 1.905], "mean_distance_from_Mg_to_its_6_nearest_O_Å": [2.029, 2.032, 2.035]}, "charge_0": {"change_in_formation_energy_meV": [52, 0, -53], "mean_distance_from_Mg_to_its_6_nearest_O_Å": [2.045, 2.048, 2.05]}, "charge_-1": {"change_in_formation_energy_meV": [49, 0, -51], "mean_distance_from_Mg_to_its_6_nearest_O_Å": [2.046, 2.049, 2.052]}, "(+1/0)_between_different_centres_above_the_valence_band_eV": [0.436, 0.523, 0.617], "(0/-1)_above_the_valence_band_eV": [0.704, 0.707, 0.709]}}, "run_times": ["HSE06 relaxation and search for lower states of the perfect supercell, in the DFT code (190 atoms): 25 s on one H200.", "HSE06 relaxation and search for lower states, in the DFT code, 3 runs (190 atoms): 33 to 38 s each on one H100.", "HSE06 relaxations and searches for lower states under strain of the perfect supercell, in the DFT code, 3 runs (190 atoms): 43 to 73 s each on one H200.", "HSE06 relaxations and searches for lower states under strain, in the DFT code, 3 runs (190 atoms): 182 to 204 s each on one H100.", "DD-r²SCAN relaxation and search for lower states of the perfect supercell, in the DFT code (190 atoms): 34 s on one H200.", "DD-r²SCAN relaxation and search for lower states, in the DFT code, 3 runs (190 atoms): 46 to 63 s each on one H100.", "r²SCAN relaxation and search for lower states of the perfect supercell, in the DFT code (190 atoms): 121 s on 8 vCPUs (AMD EPYC).", "r²SCAN relaxation and search for lower states, in the DFT code, 3 runs (190 atoms): 473 to 775 s each on 8 vCPUs (AMD EPYC 9755).", "HSEsol relaxation and search for lower states of the perfect supercell, in the DFT code (190 atoms): 33 s on one H200.", "HSEsol relaxation and search for lower states, in the DFT code, 3 runs (190 atoms): 41 to 54 s each on one H100."]}